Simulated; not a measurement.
{"series": "The cleavage of fcc crystals on (1 1 1), with F between sites, 1 in 4 cells", "what_changes": "the crystal", "about": "These values are gathered from the members' own records, and the series may have further members that aren't given here. A pair of members is compared in the methods that have both. The methods disagree on it if two put it in opposite orders, each by more than any stated margin, and it's otherwise too close to tell if one is within that margin. Signs are counted likewise. A percentage is null where the mean size is within the margin. Agreement between methods doesn't show that they're right.", "quantities": [{"quantity": "the change in the relaxed work of separation, in eV for each guest", "methods_and_checks": ["The work of separation is the energy to part the crystal at a cut, per unit area, and so is the sum of the two new faces' energies. The rigid one moves the two sides apart with no atom relaxed, and the traction is its slope with the opening. The relaxed work's change for each guest is the guest's energy on the new face less that in the crystal, which is the segregation energy in Rice and Wang's theory of embrittlement. A negative one weakens the crystal. The number of guests is fixed, as in a fast fracture, and every cell is neutral. r²SCAN relaxed a member in VASP 6.6.1 (a patched build), and any other functional is a single point on its structures, strained to its own lattice but for HSE06 and r²SCAN+rVV10. Values of this sort haven't been checked against measurements."], "members": [{"member": "Al", "r2SCAN": -2.16, "PBEsol": -1.94, "RPBE": -2.22, "r2SCAN+rVV10": -2.09}, {"member": "Cu", "r2SCAN": -3.2, "PBEsol": -3.36, "RPBE": -2.92, "r2SCAN+rVV10": -3.29}, {"member": "Rh", "note": "From either of two starts, a single point for PBEsol's value kept under half the moments of the state that it repeats, so it may be another magnetic state's. From either of two starts, a single point for RPBE's value kept under half the moments of the state that it repeats, so it may be another magnetic state's. r²SCAN gave the host's atoms at the faces moments of up to 0.68 μB, though the crystal isn't a magnet. It tends to overstate metals' magnetism.", "r2SCAN": -5.27, "PBEsol": -5.65, "RPBE": -5.18, "r2SCAN+rVV10": -5.42}, {"member": "Ir", "note": "From either of two starts, a single point for PBEsol's value kept under half the moments of the state that it repeats, so it may be another magnetic state's. From either of two starts, a single point for RPBE's value kept under half the moments of the state that it repeats, so it may be another magnetic state's. r²SCAN gave the host's atoms at the faces moments of up to 0.63 μB, though the crystal isn't a magnet. It tends to overstate metals' magnetism.", "r2SCAN": -6.81, "PBEsol": -7.06, "RPBE": -6.78, "r2SCAN+rVV10": -6.96}], "agreement": {"margin": 0.03, "all methods": {"on_each_member's_sign": {"agree": 4, "disagree": 0}, "on_each_pair's_order": {"agree": 6, "disagree": 0}}, "PBEsol against r2SCAN": {"on_each_member's_sign": {"agree": 4, "disagree": 0}, "on_each_pair's_order": {"agree": 6, "disagree": 0}, "mean_difference": -0.143, "mean_absolute_difference_as_percent_of_the_mean_size": 5.8, "mean_absolute_difference_in_changes_between_members_as_percent_of_their_mean_size": 11.8}, "RPBE against r2SCAN": {"on_each_member's_sign": {"agree": 4, "disagree": 0}, "on_each_pair's_order": {"agree": 6, "disagree": 0}, "mean_difference": 0.085, "mean_absolute_difference_as_percent_of_the_mean_size": 2.6, "mean_absolute_difference_in_changes_between_members_as_percent_of_their_mean_size": 6.7}, "r2SCAN+rVV10 against r2SCAN": {"on_each_member's_sign": {"agree": 4, "disagree": 0}, "on_each_pair's_order": {"agree": 6, "disagree": 0}, "mean_difference": -0.08, "mean_absolute_difference_as_percent_of_the_mean_size": 2.6, "mean_absolute_difference_in_changes_between_members_as_percent_of_their_mean_size": 4.5}}}, {"quantity": "the change in the peak of the rigid traction, in per cent", "methods_and_checks": ["The work of separation is the energy to part the crystal at a cut, per unit area, and so is the sum of the two new faces' energies. The rigid one moves the two sides apart with no atom relaxed, and the traction is its slope with the opening. The relaxed work's change for each guest is the guest's energy on the new face less that in the crystal, which is the segregation energy in Rice and Wang's theory of embrittlement. A negative one weakens the crystal. The number of guests is fixed, as in a fast fracture, and every cell is neutral. r²SCAN relaxed a member in VASP 6.6.1 (a patched build), and any other functional is a single point on its structures, strained to its own lattice but for HSE06 and r²SCAN+rVV10. Values of this sort haven't been checked against measurements."], "members": [{"member": "Al", "r2SCAN": -59.7, "PBEsol": -46.3, "RPBE": -56.7, "r2SCAN+rVV10": -56.7}, {"member": "Cu", "r2SCAN": -62.3, "PBEsol": -61.0, "RPBE": -71.0, "r2SCAN+rVV10": -57.7}, {"member": "Rh", "note": "From either of two starts, a single point for PBEsol's value kept under half the moments of the state that it repeats, so it may be another magnetic state's. From either of two starts, a single point for RPBE's value kept under half the moments of the state that it repeats, so it may be another magnetic state's. r²SCAN gave the host's atoms at the faces moments of up to 0.68 μB, though the crystal isn't a magnet. It tends to overstate metals' magnetism.", "r2SCAN": -48.8, "PBEsol": -47.5, "RPBE": -55.3, "r2SCAN+rVV10": -45.6}, {"member": "Ir", "note": "From either of two starts, a single point for PBEsol's value kept under half the moments of the state that it repeats, so it may be another magnetic state's. From either of two starts, a single point for RPBE's value kept under half the moments of the state that it repeats, so it may be another magnetic state's. r²SCAN gave the host's atoms at the faces moments of up to 0.63 μB, though the crystal isn't a magnet. It tends to overstate metals' magnetism.", "r2SCAN": -63.7, "PBEsol": -60.5, "RPBE": -69.7, "r2SCAN+rVV10": -60.0}], "agreement": {"margin": 1.0, "all methods": {"on_each_member's_sign": {"agree": 4, "disagree": 0}, "on_each_pair's_order": {"agree": 3, "disagree": 2, "too_close_to_tell": 1}}, "PBEsol against r2SCAN": {"on_each_member's_sign": {"agree": 4, "disagree": 0}, "on_each_pair's_order": {"agree": 4, "disagree": 1, "too_close_to_tell": 1}, "mean_difference": 4.8, "mean_absolute_difference_as_percent_of_the_mean_size": 8.2, "mean_absolute_difference_in_changes_between_members_as_percent_of_their_mean_size": 80.8}, "RPBE against r2SCAN": {"on_each_member's_sign": {"agree": 4, "disagree": 0}, "on_each_pair's_order": {"agree": 5, "disagree": 1}, "mean_difference": -4.55, "mean_absolute_difference_as_percent_of_the_mean_size": 10.3, "mean_absolute_difference_in_changes_between_members_as_percent_of_their_mean_size": 75.3}, "r2SCAN+rVV10 against r2SCAN": {"on_each_member's_sign": {"agree": 4, "disagree": 0}, "on_each_pair's_order": {"agree": 5, "disagree": 0, "too_close_to_tell": 1}, "mean_difference": 3.62, "mean_absolute_difference_as_percent_of_the_mean_size": 6.2, "mean_absolute_difference_in_changes_between_members_as_percent_of_their_mean_size": 11.2}}}]}